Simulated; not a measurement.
{"series": "Adsorption of H on H-ended Si", "what_changes": "the face", "about": "These values are gathered from the members' own records, and the series may have further members that aren't given here. A pair of members is compared in the methods that have both. The methods disagree on it if two put it in opposite orders, each by more than any stated margin, and it's otherwise too close to tell if one is within that margin. Signs are counted likewise. A percentage is null where the mean size is within the margin. Agreement between methods doesn't show that they're right.", "quantities": [{"quantity": "adsorption energy, in eV", "methods_and_checks": ["Plane-wave PAW DFT, with one adsorbate in a periodic slab's cell. A learned potential proposed the poses, r²SCAN+rVV10 relaxed the best, and the other functionals took its lowest structure, which they relaxed again on metals and left as it was elsewhere, so another form may be lower in them. Each value is for the lowest structure found in which the adsorbate stays whole, counted from the clean slab and the free adsorbate, and is negative for binding. A member that reacted in every start, or in effect in its lowest structure, is missing. Reactions weren't searched for and no barrier was calculated, so a member with no remark on a lower product may be only metastable too. Members can also differ in their cell, as each one's coverage shows, and unlike surfaces in their slab's thickness and in how fully they're ended."], "members": [{"member": "Si(100)-(2×1), with one H on each dimer atom", "note": "0.8 per nm²; H bonded to the surface's Si at 1.50 Å, with 1 Si–Si bond of the slab opened; its class is unchecked against measurements", "r²SCAN+rVV10": -1.31, "rev-vdW-DF2": -1.36, "RPBE-D3": -1.3, "HSE06-D3": -1.24, "ωB97M-V": -1.25}, {"member": "Si(110), with one H on each top Si atom", "note": "0.8 per nm²; H bonded to the surface's Si at 1.50 Å, with 1 Si–Si bond of the slab opened; the search also met a lower product of a reaction, at -1.21 eV in r²SCAN+rVV10; its class is unchecked against measurements", "r²SCAN+rVV10": -0.95, "rev-vdW-DF2": -1.05, "RPBE-D3": -0.99, "HSE06-D3": -0.87, "ωB97M-V": -0.88}, {"member": "Si(111), with one H on each top Si atom", "note": "0.9 per nm²; H bonded to the surface's Si at 1.50 Å, with 1 Si–Si bond of the slab opened; the search also met a lower product of a reaction, at -1.20 eV in r²SCAN+rVV10; its class is unchecked against measurements", "r²SCAN+rVV10": -0.81, "rev-vdW-DF2": -0.91, "RPBE-D3": -0.81, "HSE06-D3": -0.75, "ωB97M-V": -0.73}], "agreement": {"margin": 0.05, "all methods": {"on_each_member's_sign": {"agree": 3, "disagree": 0}, "on_each_pair's_order": {"agree": 3, "disagree": 0}}, "rev-vdW-DF2 against r²SCAN+rVV10": {"on_each_member's_sign": {"agree": 3, "disagree": 0}, "on_each_pair's_order": {"agree": 3, "disagree": 0}, "mean_difference": -0.0833, "mean_absolute_difference_as_percent_of_the_mean_size": 8.1, "mean_absolute_difference_in_changes_between_members_as_percent_of_their_mean_size": 10.0}, "RPBE-D3 against r²SCAN+rVV10": {"on_each_member's_sign": {"agree": 3, "disagree": 0}, "on_each_pair's_order": {"agree": 3, "disagree": 0}, "mean_difference": -0.01, "mean_absolute_difference_as_percent_of_the_mean_size": 1.6, "mean_absolute_difference_in_changes_between_members_as_percent_of_their_mean_size": 10.0}, "HSE06-D3 against r²SCAN+rVV10": {"on_each_member's_sign": {"agree": 3, "disagree": 0}, "on_each_pair's_order": {"agree": 3, "disagree": 0}, "mean_difference": 0.07, "mean_absolute_difference_as_percent_of_the_mean_size": 6.8, "mean_absolute_difference_in_changes_between_members_as_percent_of_their_mean_size": 4.0}, "ωB97M-V against r²SCAN+rVV10": {"on_each_member's_sign": {"agree": 3, "disagree": 0}, "on_each_pair's_order": {"agree": 3, "disagree": 0}, "mean_difference": 0.07, "mean_absolute_difference_as_percent_of_the_mean_size": 6.8, "mean_absolute_difference_in_changes_between_members_as_percent_of_their_mean_size": 4.0}}}]}